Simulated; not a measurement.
{"material": "P4/nmm LaOF(001) on P-4m2 HgCdTe₂(001) [zincblende (100)]", "family": "junctions of semiconductors and insulators", "design": {"substrate": "HgCdTe2", "film": "LaOF", "fit": 1}, "method": "One abrupt interface between two stoichiometric slabs in vacuum, at 0 K, with the film strained to the substrate. Indices are on the axes of each space group's standard setting. Each crystal was relaxed beforehand in r²SCAN+rVV10 in VASP. The learned potential PET-MAD ranked its faces and endings, and with D3 chose the arrangement, and but for magnetic metals and some other magnets set the film's thinning and inner displacements and each slab's far face, which DFT holds as they are. r²SCAN+rVV10 in our DFT code (PAW, 480 eV, dipole correction) relaxed up to 6 Å on each side of the interface, and the same atoms of each slab alone, for up to three pairs of endings. The values are those of the pair with the highest work of separation less the cost of its two cuts, which is the potential's less what the bare slabs gain in DFT. Band edges are those of the unstrained bulk crystals in HSE06, plus any spin–orbit shift from r²SCAN in VASP, lined up by the atoms' potentials in each slab's middle, and followed to the interface along any field there.", "check_against_measurements": {"summary": "The valence offsets were compared with published measurements on 103 pairs, whatever face was measured, and the conduction offsets on 40, many of them derived from measured gaps. They were 0.91 and 0.93 eV off (root mean square). Half of the valence offsets were within 0.38 eV, but 19 missed by over 1 eV, and the worst by 3.9 eV. Sorted afterwards, those with a face that is said to be made neutral by a partly filled plane, or with a warning of a field, did no better than predicting no change, and those with a gap of over 6 eV were about 1.2 eV off. The work and the dipole are unchecked. About a fifth of the library was added after this comparison: most of its magnets, ordered alloys and semimetals, every crystal of over 24 atoms, and those with Pr, Nd or a noble gas.", "properties": {"valence offset": {"bar": "missed, with a mean error in a change of 0.92 eV, against a bar of 0.35 and 1.76 for predicting no change", "least_change_taken_as_resolved": "0.95 eV"}, "conduction offset": {"bar": "missed, with a mean error in a change of 0.70 eV, against a bar of 0.35 and 1.42 for predicting no change", "least_change_taken_as_resolved": "0.95 eV"}}}, "warnings": ["Spin–orbit coupling may close or invert HgCdTe₂'s gap, which these edges don't allow for, so they may be out by a few tenths of an eV.", "Under this face, HgCdTe₂'s ordered cell has planes with unlike shares of Hg and Cd, where a random alloy's are alike. So its bare levels and the values belong to this ordering and ending, and needn't be the alloy's.", "HgCdTe₂ is a small ordered cell, which stands for a crystal whose mixed atoms are usually disordered. Its gap and band edges may differ from a random one's by a few tenths of an eV.", "Nothing tests how far the two crystals would react in time, or whether this interface could be grown. Other faces, endings or oxygen contents can give very different values."], "caution": "Some of these results are doubtful; see the notes after them.", "substrate": {"formula": "HgCdTe2", "space_group": "P-4m2", "lattice_lengths_A": [4.609, 4.609, 6.555], "face": "(001)", "cells_in_the_ending": 2, "outer_planes_before_relaxing": "Hg, Te₂ at 1.6 Å", "on_the_relaxed_bare_face": "each element's outermost atom lies at a depth of 0.0 Å for Hg, 0.1 Å for Te and 1.8 Å for Cd", "hse06_gap_eV": 0.43, "r2scan_rvv10_gap_without_spin_orbit_coupling_eV": 0.29, "spin_orbit_coupling_included": true, "bare_ionisation_energy_eV": 5.07, "bare_electron_affinity_eV": 4.63}, "film": {"formula": "LaOF", "space_group": "P4/nmm", "lattice_lengths_A": [4.059, 4.059, 5.797], "face": "(001)", "cells_in_the_ending": 1, "outer_planes_before_relaxing": "F, La at 1.6 Å, O₂ at 2.9 Å (the cut goes through a plane of F₂, and leaves it partly filled, with F)", "on_the_relaxed_bare_face": "each element's outermost atom lies at a depth of 0.0 Å for F, 1.3 Å for La and 2.4 Å for O", "note": "The lattice lengths are the unstrained crystal's, and the bare levels the strained film's.", "hse06_gap_eV": 6.39, "r2scan_rvv10_gap_without_spin_orbit_coupling_eV": 5.02, "spin_orbit_coupling_included": true, "bare_ionisation_energy_eV": 7.61, "bare_electron_affinity_eV": 1.22}, "fit": "5 cells of LaOF(001) on 4 of HgCdTe₂(001), with [120] along [010], in 85.0 Å² and 184 atoms; the film is strained by +1.6% and +1.6% in the plane and −1.1% along its normal", "values": {"valence_offset_eV": -1.95, "conduction_offset_eV": 4.01, "work_of_separation_J_per_m2": 0.36, "shortest_distance_across_A": 2.54, "interface_dipole_eV": 0.6, "alignment": "straddling (type I), with the lower conduction edge in HgCdTe₂ and the higher valence edge in HgCdTe₂"}, "standard_errors": {}, "definitions": {"valence_offset_eV": "The film's valence edge less the substrate's.", "conduction_offset_eV": "The film's conduction edge less the substrate's.", "work_of_separation_J_per_m2": "The energy to part the interface into two relaxed slabs, with the film still strained.", "shortest_distance_across_A": "The shortest distance between an atom of the substrate and one of the film.", "interface_dipole_eV": "How far joining raises the film's levels against the substrate's, from where a common vacuum level puts them."}, "search": ["the learned potential PET-MAD, with D3's dispersion, relaxed 32 placings, and has a work of separation of 0.35 J/m² for this one", "HgCdTe₂(001) is made neutral by a partly filled outer plane, and ends, before relaxing and in 2 cells of its face, in Hg, Te₂ at 1.6 Å", "LaOF ends, before relaxing and in one cell of its face, in F, La at 1.6 Å, O₂ at 2.9 Å (the cut goes through a plane of F₂, and leaves it partly filled, with F)", "HgCdTe₂'s indices are on its ordered cell's axes, and its (001) is the (100) face of its parent zincblende"], "other_endings": [], "bonding": "shortest distance across 2.54 Å (F–Hg, the film's atom first); contacts within 1.17 times their covalent radii and 0.7 Å of both atoms' shortest: La–Te 3.5 per nm² at 3.78–3.92 Å", "structure": {"cell_A": [[0.0, 9.218, 0.0], [-9.218, 0.0, 0.0], [0.0, 0.0, 61.44]], "symbols": "Hg Te Te Cd Cd Te Te Hg Hg Te Te Cd Cd Te Te Hg Hg Te Te Cd Cd Te Te Hg Hg Te Te Cd Cd Te Te Hg Hg Te Te Cd Cd Te Te Hg Hg Te Te Cd Cd Te Te Hg Hg Te Te Cd Cd Te Te Hg Hg Te Te Cd Cd Te Te Hg F La O O La F F La O O La F F La O O La F F La O O La F F La O O La F F La O O La F F La O O La F F La O O La F F La O O La F F La O O La F F La O O La F F La O O La F F La O O La F F La O O La F F La O O La F F La O O La F F La O O La F F La O O La F F La O O La F F La O O La F", "substrate_atoms": 64, "positions_from_the_learned_potential_A": [[-9.22, 0.0, 6.84], [-9.22, 6.58, 6.95], [-0.0, 2.63, 6.96], [-6.91, 2.3, 8.65], [-6.92, 6.9, 8.65], [-6.9, 4.6, 10.28], [-2.32, 4.6, 10.28], [0.0, 0.0, 11.93], [0.0, 4.61, 11.93], [-0.0, 6.91, 13.58], [0.0, 2.3, 13.58], [-6.91, 2.3, 15.21], [-6.91, 6.91, 15.21], [-6.91, 4.61, 16.84], [-2.3, 4.61, 16.84], [0.0, 0.0, 18.49], [0.0, 4.61, 18.49], [-0.0, 6.91, 20.13], [0.0, 2.3, 20.13], [-6.91, 2.3, 21.76], [-6.91, 6.91, 21.76], [-6.91, 4.61, 23.4], [-2.3, 4.61, 23.4], [0.0, 0.0, 25.04], [0.0, 4.61, 25.04], [-9.21, 6.89, 26.68], [-9.2, 2.32, 26.7], [-6.94, 2.19, 28.38], [-6.9, 6.82, 28.29], [-6.58, 4.52, 30.12], [-2.63, 4.7, 29.94], [-0.01, 4.67, 30.11], [-4.61, 4.61, 6.84], [-4.61, 1.98, 6.95], [-4.61, 7.24, 6.96], [-2.3, 6.91, 8.65], [-2.31, 2.3, 8.65], [-2.29, 9.21, 10.28], [-6.93, 9.21, 10.28], [-4.61, 4.61, 11.93], [-4.61, 0.0, 11.93], [-4.61, 2.3, 13.58], [-4.61, 6.91, 13.58], [-2.3, 6.91, 15.21], [-2.3, 2.3, 15.21], [-2.3, 0.0, 16.84], [-6.91, 0.0, 16.84], [-4.61, 4.61, 18.49], [-4.61, 0.0, 18.49], [-4.61, 2.3, 20.13], [-4.61, 6.91, 20.13], [-2.3, 6.91, 21.76], [-2.3, 2.3, 21.76], [-2.3, 0.0, 23.4], [-6.91, 0.0, 23.4], [-4.61, 4.61, 25.04], [-4.61, 0.0, 25.04], [-4.66, 2.29, 26.71], [-4.6, 6.92, 26.7], [-2.28, 7.03, 28.32], [-2.32, 2.38, 28.27], [-1.96, 0.13, 29.96], [-7.27, 9.05, 30.05], [-4.61, 9.18, 30.13], [-5.2, 1.96, 54.6], [-6.1, 0.11, 53.25], [-5.18, 1.95, 51.88], [-4.26, 8.4, 52.13], [-3.33, 1.03, 50.76], [-5.17, 1.95, 49.11], [-4.25, 8.41, 49.11], [-6.09, 0.11, 47.48], [-5.17, 1.95, 46.25], [-4.25, 8.41, 46.25], [-3.33, 1.03, 45.01], [-5.17, 1.95, 43.38], [-4.25, 8.41, 43.38], [-6.09, 0.11, 41.75], [-5.17, 1.95, 40.51], [-4.25, 8.41, 40.51], [-3.33, 1.03, 39.28], [-5.17, 1.95, 37.65], [-4.25, 8.41, 37.65], [-6.1, 0.07, 35.96], [-5.16, 1.96, 34.87], [-4.28, 8.41, 34.85], [-3.34, 1.1, 33.5], [-3.81, 7.98, 32.25], [-7.04, 7.49, 54.6], [-7.94, 5.64, 53.25], [-7.02, 7.48, 51.88], [-6.1, 4.72, 52.13], [-5.17, 6.56, 50.76], [-7.02, 7.48, 49.11], [-6.09, 4.72, 49.11], [-7.94, 5.64, 47.48], [-7.02, 7.48, 46.25], [-6.09, 4.72, 46.25], [-5.17, 6.56, 45.01], [-7.02, 7.48, 43.38], [-6.09, 4.72, 43.38], [-7.94, 5.64, 41.75], [-7.02, 7.48, 40.51], [-6.09, 4.72, 40.51], [-5.17, 6.56, 39.28], [-7.02, 7.48, 37.65], [-6.09, 4.72, 37.65], [-7.98, 5.6, 35.96], [-7.03, 7.43, 34.61], [-6.13, 4.7, 34.82], [-5.04, 6.48, 33.58], [-4.24, 4.13, 32.91], [-1.51, 0.11, 54.6], [-2.41, 7.49, 53.25], [-1.49, 0.1, 51.88], [-0.57, 6.56, 52.13], [-8.86, 8.41, 50.76], [-1.49, 0.11, 49.11], [-0.56, 6.56, 49.11], [-2.41, 7.48, 47.48], [-1.48, 0.11, 46.25], [-0.56, 6.56, 46.25], [-8.86, 8.41, 45.01], [-1.49, 0.11, 43.38], [-0.56, 6.56, 43.38], [-2.41, 7.48, 41.75], [-1.48, 0.11, 40.51], [-0.56, 6.56, 40.51], [-8.86, 8.41, 39.28], [-1.49, 0.11, 37.65], [-0.56, 6.56, 37.65], [-2.4, 7.52, 36.03], [-1.46, 0.09, 34.66], [-0.58, 6.58, 34.84], [-8.92, 8.25, 33.5], [-0.2, 6.29, 32.16], [-3.35, 5.64, 54.6], [-4.25, 3.8, 53.25], [-3.33, 5.63, 51.88], [-2.41, 2.87, 52.13], [-1.49, 4.72, 50.76], [-3.33, 5.64, 49.11], [-2.41, 2.88, 49.11], [-4.25, 3.8, 47.48], [-3.33, 5.64, 46.25], [-2.41, 2.88, 46.25], [-1.48, 4.72, 45.01], [-3.33, 5.64, 43.38], [-2.41, 2.88, 43.38], [-4.25, 3.8, 41.75], [-3.33, 5.64, 40.51], [-2.41, 2.88, 40.51], [-1.48, 4.72, 39.28], [-3.33, 5.64, 37.65], [-2.41, 2.88, 37.65], [-4.24, 3.79, 36.05], [-3.29, 5.7, 34.85], [-2.41, 2.87, 34.92], [-1.61, 4.61, 33.52], [-1.54, 2.45, 32.42], [-8.88, 3.8, 54.6], [-0.57, 1.95, 53.25], [-8.86, 3.79, 51.88], [-7.94, 1.03, 52.13], [-7.02, 2.88, 50.76], [-8.86, 3.8, 49.11], [-7.94, 1.03, 49.11], [-0.56, 1.95, 47.48], [-8.86, 3.8, 46.25], [-7.94, 1.03, 46.25], [-7.02, 2.87, 45.01], [-8.86, 3.8, 43.38], [-7.94, 1.03, 43.38], [-0.56, 1.95, 41.75], [-8.86, 3.8, 40.51], [-7.94, 1.03, 40.51], [-7.02, 2.87, 39.28], [-8.86, 3.8, 37.65], [-7.94, 1.03, 37.65], [-0.51, 1.94, 35.89], [-8.86, 3.79, 34.62], [-7.88, 1.01, 34.59], [-6.78, 2.87, 33.53], [-5.31, 1.52, 32.16]], "relaxed_positions_A": [[-9.22, 0.0, 6.84], [-9.22, 6.58, 6.95], [-0.0, 2.63, 6.96], [-6.91, 2.3, 8.65], [-6.92, 6.9, 8.65], [-6.9, 4.6, 10.28], [-2.32, 4.6, 10.28], [0.0, 0.0, 11.93], [0.0, 4.61, 11.93], [0.0, 6.91, 13.58], [0.0, 2.3, 13.58], [-6.91, 2.3, 15.21], [-6.91, 6.91, 15.21], [-6.91, 4.61, 16.84], [-2.3, 4.61, 16.84], [0.0, 0.0, 18.49], [0.0, 4.61, 18.49], [0.0, 6.91, 20.13], [0.0, 2.3, 20.13], [-6.91, 2.3, 21.76], [-6.91, 6.91, 21.76], [-6.91, 4.61, 23.4], [-2.3, 4.61, 23.4], [0.0, 0.0, 25.04], [0.0, 4.61, 25.04], [-9.23, 6.89, 26.66], [-9.17, 2.33, 26.68], [-6.91, 2.24, 28.4], [-6.94, 6.85, 28.33], [-6.59, 4.56, 30.12], [-2.68, 4.67, 29.9], [-0.03, 4.7, 30.08], [-4.61, 4.61, 6.84], [-4.61, 1.98, 6.95], [-4.61, 7.24, 6.96], [-2.3, 6.91, 8.65], [-2.31, 2.3, 8.65], [-2.29, 9.21, 10.28], [-6.93, 9.21, 10.28], [-4.61, 4.61, 11.93], [-4.61, 0.0, 11.93], [-4.61, 2.3, 13.58], [-4.61, 6.91, 13.58], [-2.3, 6.91, 15.21], [-2.3, 2.3, 15.21], [-2.3, 0.0, 16.84], [-6.91, 0.0, 16.84], [-4.61, 4.61, 18.49], [-4.61, 0.0, 18.49], [-4.61, 2.3, 20.13], [-4.61, 6.91, 20.13], [-2.3, 6.91, 21.76], [-2.3, 2.3, 21.76], [-2.3, 0.0, 23.4], [-6.91, 0.0, 23.4], [-4.61, 4.61, 25.04], [-4.61, 0.0, 25.04], [-4.64, 2.29, 26.69], [-4.64, 6.93, 26.68], [-2.32, 6.99, 28.3], [-2.29, 2.37, 28.26], [-1.95, 0.09, 29.91], [-7.3, 9.11, 30.05], [-4.62, 9.22, 30.12], [-5.18, 1.95, 54.59], [-6.08, 0.1, 53.24], [-5.16, 1.94, 51.87], [-4.24, 8.39, 52.12], [-3.31, 1.02, 50.75], [-5.15, 1.94, 49.1], [-4.23, 8.4, 49.11], [-6.08, 0.1, 47.47], [-5.15, 1.94, 46.24], [-4.23, 8.4, 46.24], [-3.31, 1.02, 45.0], [-5.15, 1.94, 43.37], [-4.23, 8.4, 43.37], [-6.08, 0.1, 41.74], [-5.15, 1.94, 40.51], [-4.23, 8.4, 40.5], [-3.31, 1.02, 39.27], [-5.15, 1.94, 37.64], [-4.23, 8.4, 37.64], [-6.08, 0.06, 35.98], [-5.15, 1.94, 34.85], [-4.25, 8.41, 34.85], [-3.33, 1.09, 33.51], [-3.82, 8.02, 32.22], [-7.02, 7.48, 54.59], [-7.92, 5.63, 53.24], [-7.0, 7.47, 51.87], [-6.08, 4.71, 52.12], [-5.16, 6.55, 50.75], [-7.0, 7.47, 49.1], [-6.07, 4.71, 49.11], [-7.92, 5.63, 47.47], [-7.0, 7.47, 46.24], [-6.08, 4.71, 46.24], [-5.15, 6.55, 45.0], [-7.0, 7.47, 43.37], [-6.07, 4.71, 43.37], [-7.92, 5.63, 41.74], [-7.0, 7.47, 40.51], [-6.08, 4.71, 40.5], [-5.15, 6.55, 39.27], [-7.0, 7.47, 37.64], [-6.07, 4.71, 37.64], [-7.95, 5.59, 35.97], [-7.01, 7.42, 34.62], [-6.11, 4.67, 34.8], [-5.01, 6.49, 33.59], [-4.14, 4.28, 32.83], [-1.49, 0.1, 54.59], [-2.39, 7.48, 53.24], [-1.47, 0.09, 51.87], [-0.55, 6.55, 52.12], [-8.84, 8.4, 50.75], [-1.47, 0.1, 49.1], [-0.54, 6.55, 49.11], [-2.39, 7.47, 47.47], [-1.47, 0.1, 46.24], [-0.54, 6.55, 46.24], [-8.84, 8.4, 45.0], [-1.47, 0.1, 43.37], [-0.54, 6.55, 43.37], [-2.39, 7.47, 41.74], [-1.47, 0.1, 40.51], [-0.54, 6.55, 40.5], [-8.84, 8.4, 39.27], [-1.47, 0.1, 37.64], [-0.54, 6.55, 37.64], [-2.38, 7.51, 36.05], [-1.44, 0.07, 34.65], [-0.56, 6.56, 34.83], [-8.91, 8.24, 33.52], [-0.24, 6.29, 32.13], [-3.33, 5.64, 54.59], [-4.23, 3.79, 53.24], [-3.31, 5.62, 51.87], [-2.39, 2.86, 52.12], [-1.47, 4.71, 50.75], [-3.31, 5.63, 49.1], [-2.39, 2.87, 49.11], [-4.23, 3.79, 47.47], [-3.31, 5.63, 46.24], [-2.39, 2.87, 46.24], [-1.47, 4.71, 45.0], [-3.31, 5.63, 43.37], [-2.39, 2.87, 43.37], [-4.23, 3.79, 41.74], [-3.31, 5.63, 40.51], [-2.39, 2.87, 40.5], [-1.47, 4.71, 39.27], [-3.31, 5.63, 37.64], [-2.39, 2.87, 37.64], [-4.22, 3.79, 36.07], [-3.27, 5.69, 34.88], [-2.41, 2.85, 34.91], [-1.59, 4.62, 33.52], [-1.54, 2.45, 32.39], [-8.87, 3.79, 54.59], [-0.55, 1.95, 53.24], [-8.85, 3.78, 51.87], [-7.92, 1.02, 52.12], [-7.0, 2.87, 50.75], [-8.84, 3.79, 49.1], [-7.92, 1.02, 49.11], [-0.55, 1.94, 47.47], [-8.84, 3.79, 46.24], [-7.92, 1.02, 46.24], [-7.0, 2.87, 45.0], [-8.84, 3.79, 43.37], [-7.92, 1.02, 43.37], [-0.55, 1.94, 41.74], [-8.84, 3.79, 40.51], [-7.92, 1.02, 40.5], [-7.0, 2.87, 39.27], [-8.84, 3.79, 37.64], [-7.92, 1.02, 37.64], [-0.5, 1.93, 35.91], [-8.84, 3.77, 34.63], [-7.87, 0.99, 34.6], [-6.8, 2.84, 33.54], [-5.26, 1.6, 32.1]], "largest_force_eV_per_A": 0.043}, "notes_on_the_results": {"warnings": ["HgCdTe₂'s bare levels, and so the dipole, are those of its partly filled plane, and may be far from a real surface's. So may the line-up, where the crystals hardly bond.", "LaOF's bare levels, and so the dipole, are those of its partly filled plane, and may be far from a real surface's. So may the line-up, where the crystals hardly bond.", "The joined cell has rearranged, moving an atom of Hg in HgCdTe₂ by 1.5 Å and an atom of F in LaOF by 2.7 Å, and another search could end elsewhere.", "Alone, the slab of HgCdTe₂ has rearranged, moving an atom of Hg by 1.5 Å, much as in the joined cell. Its bare levels are that slab's, and the work is measured against it."]}, "run_times": ["structure search with the learned potential PET-MAD and D3 (184 atoms): 505 s on 16 vCPUs (AMD EPYC).", "r²SCAN+rVV10 potentials and edges of a bulk crystal in our DFT code, 2 runs (4 to 6 atoms): 4 s each on 16 vCPUs (AMD EPYC).", "HSE06 band edges of a bulk crystal in our DFT code, 2 runs (4 to 6 atoms): 8 s each on 16 vCPUs (AMD EPYC).", "r²SCAN+rVV10 relaxation of a slab in our DFT code, 3 runs (64 to 184 atoms): 46 to 1,317 s each on 16 vCPUs (AMD EPYC).", "r²SCAN+rVV10 single point of a slab in our DFT code, 3 runs (64 to 184 atoms): 33 to 258 s each on 16 vCPUs (AMD EPYC)."]}